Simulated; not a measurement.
{"formula": "Ti3RhAl2C", "space_group": "Fd-3m", "property": "orbital make-up of the electronic states", "method": {"name": "r²SCAN, with Löwdin's projections of the states", "program": "our DFT code", "known_error": "In our tests on 61 crystals, our DFT code and VASP agreed within 0.05 eV on a centre and 1 point on a share nine times in ten, but another choice of orbitals often changes a share by 10 to 60% of itself, and typically moves a centre by 0.1 eV, or by 0.3 for an early metal's d and 0.7 for a metal's p."}, "notes": ["Our DFT code projects the states on free atoms' orbitals, made orthogonal by Löwdin's method, and our own script averages over energy, so counts and shares are approximate.", "A shell's centre is the mean energy of the middle 80% of its filled states, over all its element's atoms, and its marks are the means around their 10% and 90% points. Its count includes its share of the bonds, so a formally empty shell has one too.", "Energies are from the Fermi level, and states are counted down to −12 eV, or −17 for Ti 3d, Al 3p and C 2p. A shell may have gaps between its marks, so its centre is a mean and needn't be a level. Weight in a distant band can pull a mark far out, and the centre too.", "Densities of states are of both spins, and are converged to about 5%, except beside narrow peaks and in dips. Those at the Fermi level are averaged over about 0.1 eV, so beside a steep edge they take in its tail.", "The rest of the states lies in shells that aren't named, such as most elements' outer s, or in no orbital, as between the atoms. Most metals' empty p shells aren't projected on, so their neighbours' counts and shares take in part of that weight."], "structure": {"origin_choice": 2, "cell": {"a": 11.559}, "sites": [["Ti", "48f", 0.4391, 0.125, 0.125], ["Rh", "16c", 0, 0, 0], ["Al", "32e", 0.2095, 0.2095, 0.2095], ["C", "16d", 0.5, 0.5, 0.5]], "relaxed_in": "r²SCAN", "starting_structure": "a guess, made by putting other elements into another crystal's structure, and relaxing or resizing it with learned potentials"}, "values": {"filled_shells": {"Ti 3d": {"electrons_per_atom": 2.8, "centre_eV": -1.86, "lower_mark_eV": -5.1, "upper_mark_eV": -0.3}, "Rh 4d": {"electrons_per_atom": 8.4, "centre_eV": -3.11, "lower_mark_eV": -4.9, "upper_mark_eV": -1.5}, "Al 3p": {"electrons_per_atom": 2.4, "centre_eV": -3.03, "lower_mark_eV": null, "upper_mark_eV": -0.6}, "C 2p": {"electrons_per_atom": 3.4, "centre_eV": -3.26, "lower_mark_eV": -4.9, "upper_mark_eV": -2.2}}, "states_at_the_fermi_level_per_eV_per_atom": 0.55, "mean_states_per_eV_per_atom_in_ranges_from_the_fermi_level": {"−1.5 to 0 eV": 0.67, "−0.3 to 0 eV": 0.64, "0 to 0.3 eV": 0.67, "0 to 1.5 eV": 0.53}, "shares_at_the_fermi_level_percent": {"Ti 3d": 78, "Al 3p": 10, "Rh 4d": 5, "C 2p": 1, "the rest": 5}, "states_at_the_fermi_level_per_eV_per_atom_of_its_element": {"Ti 3d": 1.01, "Rh 4d": 0.19, "Al 3p": 0.2, "C 2p": 0.042}}, "ground_state": {"method": "r²SCAN", "program": "our DFT code", "energy_above_hull_meV_per_atom": 0, "magnetic_order": "none"}, "notes_on_the_results": {"notes": ["Part of Al 3p lies far down, among the s bands, which pull its lower mark down to −6.8 eV, so that isn't given as a value.", "Within 1.5 eV of the Fermi level the density of states, per eV and atom and averaged over about 0.1 eV, is highest (1.07) at −1.05 eV. It stays above half of that from −1.28 to −0.08 eV. Within 1.5 eV of the Fermi level it is lowest (0.31) at the lower end of that range."]}, "run_times": {"this_property": ["Our DFT code, r²SCAN single point with density of states (28 atoms, 6×6×6 k-mesh, 10×10×10 k-mesh for the density of states): 33 s on 16 vCPUs (Intel Xeon)."]}}